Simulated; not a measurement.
{"property": "nucleation of a metal on a surface: a small cluster, flat against heaped", "metal": "Re", "atoms": 6, "substrate": "bare GaAs(110)", "series": ["Re clusters on bare GaAs(110), by the number of atoms", "Clusters of 6 atoms on bare GaAs(110), by the metal", "Clusters of 6 Re atoms, by the substrate"], "slab": "The slab was cut from the bulk crystal, with 5 atomic layers and a bare, relaxed back. The lowest 2 are held. Its cell has 60 atoms.", "method": "Plane-wave PAW DFT, with a dipole correction, a 2×2 k-mesh shifted off Γ and 0.03 eV of Gaussian smearing, from which the energies are extrapolated to none. r²SCAN+rVV10 (cutoff 450 eV) chose the structures. PBEsol (420 eV) and rev-vdW-DF2 (420 eV) relaxed those again wherever they give a value, with no wider search. All are on r²SCAN+rVV10's lattice. HSE06+D3(BJ) (420 eV) gives single points on r²SCAN+rVV10's structures. In the DFT code each final energy had a search for lower electronic states with collinear spins, which doesn't try every magnetic order. There is no spin–orbit, zero-point or thermal term, and no vibrations were calculated. The free atom is in each method's lowest state, which needn't be the real atom's.", "search": "The learned potentials PET-MAD-S v1.6.0 and PET-OMat-S v1.0.0 (with D3) and a third one relaxed 550 random, grown and altered starts, and any that split or came within 4.3 Å of its periodic image was dropped. r²SCAN+rVV10 at 450 eV on a 1×1 k-mesh shifted off Γ began to relax 27 of their low structures, and went on with 7, of which 4 had the full settings. A potential also chose some of the relaxations' steps, but every structure here ends on DFT's own forces (at most 0.06 eV/Å, or 0.08 in the other relaxed methods).", "definitions": "A cluster is heaped if an atom sits on top of others, or stands over 1.2 Å above one and clearly further from the slab, so an upright one counts. Any other is called flat, and can be tilted, puckered or even three-dimensional. Either may be a saddle. One under which a bond of the slab has parted counts apart, as reacted. Reactions, alloying and defects weren't searched for. But for their difference, the energies are of the lower of flat and heaped, and a positive binding is a gain.", "known_errors": "This method missed our own marks against measurements. In r²SCAN+rVV10, dimers' binding on metals had a median error of 47% (0.09 eV; always guessing the measured median gives 34%), too strong in 6 of 14, with the right sign in 10 of 11 changes over 0.1 eV. Lone atoms' binding, nearly all on metals, had a median error of 26% (0.53 eV; always guessing the measured median gives 15%), too strong in 21 of 26, with the right sign in 48 of 62 changes over 0.1 eV. Whether the flat cluster of six is the lower gave the observed wetting in 50 of 59 pairs, and wrongly said 'wets' in 9 and 'does not wet' in 0, while guessing that metals alone are wetted gets 50. No nitride, silica or passivated face was among these. A search of twice the effort from another seed, on 25 random pairs of this sort, ended over 0.1 eV lower for 8 of 129 structures and as much higher for 1 (by at most 1.2 eV, or 11% of that one's binding against free atoms). It found 6 forms that the first hadn't, and missed 3. With a denser mesh (and a metal one layer thicker) or a wider sheet, the binding per atom of 12 clusters of four against free atoms moved by at most 0.09 eV (2%). Heaped less flat moved by at most 0.11 eV (10% of its mean size), but for one case whose new search missed the lowest heap, by 2.0 eV.", "doubts": ["Some of these results are doubtful; see the notes after them."], "note": "Its flat form's atoms differ in height by 1.7 Å, so that form isn't a level layer.", "energies_eV": {"heaped less flat, for the whole cluster (positive if flat is lower)": {"r²SCAN+rVV10": -2.35, "HSE06+D3(BJ)": -2.22}, "binding per atom, against lone adatoms": {"r²SCAN+rVV10": 1.67, "HSE06+D3(BJ)": 1.64}, "binding of the last atom, against a lone adatom": {"r²SCAN+rVV10": 3.01}, "energy per atom over the bulk metal": {"r²SCAN+rVV10": 2.46}, "binding per atom, against free atoms": {"r²SCAN+rVV10": 5.5, "HSE06+D3(BJ)": 5.09}, "binding against two clusters, of 4 and 2 atoms": {"r²SCAN+rVV10": 3.3, "HSE06+D3(BJ)": 3.0}, "binding against two clusters, of 3 and 3 atoms": {"r²SCAN+rVV10": 2.57}}, "agreement_on_the_sign": {"heaped less flat, for the whole cluster (positive if flat is lower)": "all 2 methods agree", "binding per atom, against lone adatoms": "all 2 methods agree"}, "changes_of_form": ["In PBEsol the heaped cluster reacted with the surface.", "In rev-vdW-DF2 the heaped cluster reacted with the surface."], "reacted_over_the_lowest_intact_in_r²SCAN+rVV10_eV": -1.43, "structures_in_r²SCAN+rVV10": {"surface_cell_ang": [[11.98, 0.0], [0.0, 11.3]], "flat": {"shape": "three-dimensional", "raised_atoms": 0, "distances_between_neighbours_ang": [2.34, 2.34, 2.34, 2.43, 2.43, 2.51, 2.51, 2.55, 2.56, 2.56], "each_atom's_nearest_in_the_slab_ang": ["As 2.62, Ga 2.65", "Ga 2.54", "As 2.46", "Ga 2.47, As 2.48", "Ga 2.47, As 2.48", "Ga 2.54"], "heights_over_the_clean_slab's_highest_atom_but_H_ang": [-0.03, 1.51, 1.63, 1.17, 1.17, 1.51], "largest_move_of_a_slab_atom_but_H_ang": 1.15, "bader_charge_e": 0.55, "atoms'_Hirshfeld_moments_muB": [0.0, 0.4, -0.1, 0.4, 0.4, 0.4], "moment_of_the_cell_muB": 2.0, "highest_filled_and_lowest_empty_level_on_the_mesh_from_the_vacuum_eV": [-4.84, -4.36], "binding_within_the_cluster_lifted_off_and_frozen_eV": 20.81, "binding_of_that_frozen_cluster_to_the_slab_eV": 9.85, "distance_to_its_periodic_image_ang": 7.5, "atoms_from_its_middle_ang": ["Re 0.00 0.17 -1.19", "Re -1.82 0.63 0.35", "Re 0.00 2.10 0.47", "Re -1.17 -1.77 0.01", "Re 1.17 -1.77 0.01", "Re 1.82 0.63 0.35"], "nearest_slab_atoms_ang": ["As 0.00 4.06 -1.01", "Ga 2.31 -3.58 -1.23", "Ga -2.31 -3.58 -1.23", "As 0.00 -2.27 -2.12", "Ga 2.18 2.50 -1.34", "Ga -2.18 2.50 -1.34", "Ga 0.00 -0.31 -3.80", "As 3.89 -1.51 -1.09", "As -3.89 -1.51 -1.09", "As 1.98 1.09 -3.40", "As -1.98 1.09 -3.40"]}, "heaped": {"shape": "three-dimensional", "raised_atoms": 2, "distances_between_neighbours_ang": [2.42, 2.43, 2.44, 2.47, 2.48, 2.48, 2.48, 2.52, 2.53, 2.54, 2.55, 2.56], "each_atom's_nearest_in_the_slab_ang": ["As 2.52, As 2.53, Ga 2.59, Ga 2.70, As 2.73", "As 2.65, As 2.70, Ga 2.91", "As 2.56, Ga 2.56, As 2.62", "As 2.60, Ga 2.97", "As 2.57, Ga 2.63, Ga 2.64", "As 4.35"], "heights_over_the_clean_slab's_highest_atom_but_H_ang": [-0.47, 0.67, 1.35, 1.82, 1.05, 2.81], "largest_move_of_a_slab_atom_but_H_ang": 1.53, "bader_charge_e": 0.64, "atoms'_Hirshfeld_moments_muB": [0.1, -0.1, 0.0, 0.8, 0.2, 0.4], "moment_of_the_cell_muB": 2.0, "highest_filled_and_lowest_empty_level_on_the_mesh_from_the_vacuum_eV": [-4.35, -4.07], "binding_within_the_cluster_lifted_off_and_frozen_eV": 23.17, "binding_of_that_frozen_cluster_to_the_slab_eV": 9.84, "distance_to_its_periodic_image_ang": 8.0, "atoms_from_its_middle_ang": ["Re 0.61 0.10 -1.67", "Re -1.60 -0.53 -0.54", "Re 0.54 -1.69 0.15", "Re 1.57 0.51 0.62", "Re -0.55 1.67 -0.15", "Re -0.56 -0.07 1.61"], "nearest_slab_atoms_ang": ["As 1.47 1.33 -3.70", "As -0.37 -2.18 -2.20", "Ga 1.27 -3.90 -0.91", "As -0.54 4.09 -1.04", "Ga -0.77 -0.01 -3.86", "As 2.89 -1.16 -0.87", "Ga -2.64 2.48 -1.54", "Ga 1.53 2.62 -1.48", "As -4.19 -1.16 -1.00", "Ga -2.78 -2.78 -1.95", "Ga 3.19 -0.37 -3.32"]}, "reacted": {"shape": "three-dimensional", "distances_between_neighbours_ang": [2.39, 2.41, 2.41, 2.44, 2.45, 2.5, 2.56, 2.56, 2.56, 2.58, 2.6, 2.67], "each_atom's_nearest_in_the_slab_ang": ["Ga 2.45, Ga 2.49, Ga 2.53, As 2.55", "As 2.55, Ga 2.57, Ga 2.67, As 2.77, Ga 2.83, As 2.88", "As 2.70, Ga 2.82", "As 2.55, Ga 2.72, As 2.84", "As 2.49", "Ga 2.70, As 2.72"], "heights_over_the_clean_slab's_highest_atom_but_H_ang": [0.34, -0.56, 1.67, 1.19, 2.63, 0.84], "slab_bonds_parted": {"As–Ga": 2}, "largest_move_of_a_slab_atom_but_H_ang": 2.77, "bader_charge_e": 0.79, "atoms'_Hirshfeld_moments_muB": [0.0, 0.0, 0.0, 0.0, 0.0, 0.0], "moment_of_the_cell_muB": 0.0, "highest_filled_and_lowest_empty_level_on_the_mesh_from_the_vacuum_eV": [-4.73, -4.07], "distance_to_its_periodic_image_ang": 8.1, "atoms_from_its_middle_ang": ["Re -0.06 -1.67 -0.68", "Re -0.32 0.75 -1.58", "Re 0.17 1.61 0.65", "Re -1.80 0.01 0.17", "Re 0.23 -0.58 1.61", "Re 1.78 -0.13 -0.18"], "nearest_slab_atoms_ang": ["Ga 1.76 -3.13 -1.44", "Ga -1.89 -3.09 -1.58", "As -1.56 -2.27 1.28", "Ga -0.01 -1.23 -3.17", "As -2.13 0.94 -3.36", "Ga -2.48 2.28 -1.18", "Ga 2.04 2.29 -1.34", "As -0.16 3.60 -1.15", "As 3.81 -1.71 -1.03", "As 1.79 0.85 -3.37", "As -3.80 -1.58 -1.08"]}}, "states_in_HSE06+D3(BJ)": {"flat": {"moment_of_the_cell_muB": -2.0, "highest_filled_and_lowest_empty_level_on_the_mesh_from_the_vacuum_eV": [-4.96, -4.09]}, "heaped": {"moment_of_the_cell_muB": 2.0, "highest_filled_and_lowest_empty_level_on_the_mesh_from_the_vacuum_eV": [-4.37, -3.79]}, "clean slab": {"band_edges_from_the_vacuum_on_a_2x2_mesh_through_Gamma_eV": [-5.33, -4.0]}, "D3's_part_of_heaped_less_flat_which_can_jump_with_coordination_eV": 0.53}, "lone_adatom": {"binding_against_the_free_atom_eV": {"r²SCAN+rVV10": 3.83, "PBEsol": 4.65, "rev-vdW-DF2": 4.0, "HSE06+D3(BJ)": 3.45}, "in_r²SCAN+rVV10": {"each_atom's_nearest_in_the_slab_ang": ["Ga 2.46, Ga 2.46, As 2.53, As 2.75, Ga 2.75, As 2.75"], "heights_over_the_clean_slab's_highest_atom_but_H_ang": [-0.39], "largest_move_of_a_slab_atom_but_H_ang": 0.78, "bader_charge_e": 0.23, "atoms'_Hirshfeld_moments_muB": [2.1], "moment_of_the_cell_muB": 3.0, "highest_filled_and_lowest_empty_level_on_the_mesh_from_the_vacuum_eV": [-5.05, -4.17]}}, "free_atom's_unpaired_electrons": {"r²SCAN+rVV10": 5.0, "PBEsol": 5.0, "rev-vdW-DF2": 5.0, "HSE06+D3(BJ)": 5.0}, "bulk_metal_cohesive_energy_eV": {"r²SCAN+rVV10": 7.96, "PBEsol": 8.79, "rev-vdW-DF2": 8.08}, "clean_slab_in_r²SCAN+rVV10": {"band_edges_from_the_vacuum_on_a_2x2_mesh_through_Gamma_eV": [-5.17, -4.16]}, "other_runs": "Those of the lone adatom, the clean slab and the other references are in this pair's record of two atoms, and each smaller cluster's in its own.", "notes_on_the_results": {"doubts": ["Under the heaped cluster, a slab atom over 4.5 Å away moved by 1.1 Å, so its energy may include a change of the surface itself.", "The lone adatom is only metastable. A separate search found one that stretches or opens a bond of the surface, and is more strongly bound by 0.63 eV in PBEsol (12% of its binding), 0.69 eV in rev-vdW-DF2 (15% of its binding) and 0.69 eV in r²SCAN+rVV10 (15% of its binding).", "With 6 Re a learned potential gave a lower structure that came too near its periodic image, such as an endless chain, so a larger cell may hold a lower and longer shape.", "With 2, 3, 4, 5 and 6 Re a reacted structure lies lower in r²SCAN+rVV10, so the intact ones that the energies use are only metastable.", "The program questioned the state or energy of the flat cluster in HSE06+D3(BJ) (dispersion_reference_change) and the heaped cluster in HSE06+D3(BJ) (dispersion_reference_change)."]}, "run_times": ["relaxations with a learned potential, and not DFT, 5 runs (66 atoms): 1 to 23 s each on one shared H100.", "search for a cluster's structures on the learned potential PET-MAD-S v1.6.0 (66 atoms): 831 s on 8 vCPUs (AMD EPYC).", "search for a cluster's structures on the learned potential PET-OMat-S v1.0.0 (66 atoms): 514 s on 8 vCPUs (AMD EPYC).", "r²SCAN+rVV10 points of a first look at a cluster, in the DFT code, 10 runs (66 atoms): 22 to 39 s each on one H100.", "r²SCAN+rVV10 points of a first look at a cluster (first steps chosen on PET-OMat-S v1.0.0, corrected to them), in the DFT code, 7 runs (66 atoms): 25 to 41 s each on one H100.", "r²SCAN+rVV10 points of a first look at a cluster (first steps chosen on PET-MAD-S v1.6.0, corrected to them), in the DFT code, 10 runs (66 atoms): 25 to 43 s each on one H100.", "r²SCAN+rVV10 points that relax a cluster (first steps chosen on PET-MAD-S v1.6.0, corrected to them), in the DFT code, 3 runs (66 atoms): 28 to 59 s each on one H100.", "r²SCAN+rVV10 points that relax a cluster, in the DFT code, 3 runs (66 atoms): 14 to 20 s each on one H100.", "r²SCAN+rVV10 points that relax a cluster (first steps chosen on PET-OMat-S v1.0.0, corrected to them), in the DFT code (66 atoms): 44 s on one H100.", "r²SCAN+rVV10 points that relax a cluster, with the search for lower states (first steps chosen on PET-MAD-S v1.6.0, corrected to them), in the DFT code, 2 runs (66 atoms): 38 to 57 s each on one H100.", "r²SCAN+rVV10 points that relax a cluster, with the search for lower states, in the DFT code, 2 runs (66 atoms): 37 to 40 s each on one H100.", "PBEsol points that relax a cluster, with the search for lower states (first steps chosen on PET-MAD-S v1.6.0, corrected to them), in the DFT code (66 atoms): 41 s on one H100.", "rev-vdW-DF2 points that relax a cluster, with the search for lower states (first steps chosen on PET-MAD-S v1.6.0, corrected to them), in the DFT code (66 atoms): 57 s on one H100.", "HSE06+D3(BJ) single point of a cluster on its slab, with the search for lower states, in the DFT code, 2 runs (66 atoms): 86 to 174 s each on one H100.", "r²SCAN+rVV10 single points of a cluster lifted off its slab, with the search for lower states, in the DFT code, 2 runs (6 atoms): 24 to 47 s each on one H100.", "PBEsol points that relax a cluster, with the search for lower states, in the DFT code (66 atoms): 48 s on one H100.", "rev-vdW-DF2 points that relax a cluster, with the search for lower states, in the DFT code (66 atoms): 40 s on one H100."]}